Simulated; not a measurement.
{"material": "P6₃/mmc PtSn(10-10) on P6₃/mmc AgAlO₂(10-10)", "family": "metals on semiconductors and insulators", "design": {"substrate": "AgAlO2", "film": "PtSn", "fit": 1}, "method": "One abrupt interface between two stoichiometric slabs in vacuum, at 0 K, with the film strained to the substrate. Indices are on the axes of each space group's standard setting. Each crystal was relaxed beforehand in r²SCAN+rVV10 in VASP. The learned potential PET-MAD ranked its faces and endings, and with D3 chose the arrangement, and but for magnetic metals and some other magnets set the film's thinning and inner displacements and each slab's far face, which DFT holds as they are. r²SCAN+rVV10 in our DFT code (PAW, 480 eV, dipole correction) relaxed up to 6 Å on each side of the interface, and the same atoms of each slab alone, for up to three pairs of endings. The values are those of the pair with the highest work of separation less the cost of its two cuts, which is the potential's less what the bare slabs gain in DFT. Band edges are those of the unstrained bulk crystals in HSE06, plus any spin–orbit shift from r²SCAN in VASP, lined up by the atoms' potentials in each slab's middle, and followed to the interface along any field there.", "check_against_measurements": {"summary": "The barriers were compared with published measurements on 249 pairs, whatever face was measured and with a pair's two barriers related by its measured gap, and were 0.45 eV off for electrons and 0.53 for holes (root mean square), with the largest misses on wide gaps. Their differences between two substrates under one metal beat predicting none, though for electrons only narrowly without the gaps of over 5 eV, but those between two metals on one substrate didn't: they were 0.44 eV off against 0.38, though 70% of those measured at 0.2 eV or more had the right sign. The works were compared with those of 62 pairs, mostly from liquid drops on ceramics or glass and then raised by 28% (the median by which the solid metals' calculated surface energies exceed their liquids' measured surface tensions), and were 0.76 J/m² too high on average, most of all on nitrides, SiC and diamond, and their differences were worse than predicting none (1.04 against 0.54 J/m²). The dipole is unchecked. Where two metals' barriers were calculated to differ by 0.65 eV or more, the measured difference was typically a third of that, so a ranking of metals is the calculation's, and may not hold in real contacts. The 25 electron barriers that were calculated at 0.6 eV or less, with 1.5 eV or more for holes, were 0.5 eV too low on average. About a fifth of the library was added after this comparison: most of its magnets, ordered alloys and semimetals, every crystal of over 24 atoms, and those with Pr, Nd or a noble gas. Eleven electron barriers with those metals, seven of them Cr's, were then 0.77 eV off, or 0.43 without Cr on BN, which was 2.2 eV too low. Three more were stopped unfinished.", "properties": {"electron barrier": {"bar": "missed, with an error in a change of substrate of 0.63 eV, against a bar of 0.40 and 1.31 for predicting no change", "least_change_taken_as_resolved": "0.65 eV"}, "hole barrier": {"bar": "missed, with an error in a change of substrate of 0.80 eV, against a bar of 0.40 and 1.71 for predicting no change", "least_change_taken_as_resolved": "0.8 eV"}}, "failed": {"a barrier's change between two metals on one substrate": "an error of 0.44 eV, against a bar of 0.40 and 0.38 for predicting no change", "work of separation": "an error in a change of 1.04 J/m², against a bar of 0.45 and 0.54 for predicting no change"}}, "known_limit": "Against measurements of liquid metals on crystals with a gap, this method's works of separation did worse than predicting no change. They are those of ideal, clean faces, and can be many times the measured ones, above all on diamond, SiC and nitrides.", "warnings": ["Nothing tests how far the two crystals would react in time, or whether this interface could be grown. Other faces, endings or oxygen contents can give very different values."], "substrate": {"formula": "AgAlO2", "space_group": "P6_3/mmc", "lattice_lengths_A": [2.869, 2.869, 12.224], "face": "(10-10)", "cells_in_the_ending": 1, "outer_planes_before_relaxing": "AgO₂, Al₂ at 0.8 Å, AgO₂ at 1.7 Å, AgO₂ at 2.5 Å", "on_the_relaxed_bare_face": "each element's outermost atom lies at a depth of 0.0 Å for Ag, 0.2 Å for O and 1.0 Å for Al", "hse06_gap_eV": 2.88, "r2scan_rvv10_gap_without_spin_orbit_coupling_eV": 1.92, "spin_orbit_coupling_included": true, "bare_ionisation_energy_eV": 6.54, "bare_electron_affinity_eV": 3.67}, "film": {"formula": "PtSn", "space_group": "P6_3/mmc", "lattice_lengths_A": [4.128, 4.128, 5.466], "face": "(10-10)", "cells_in_the_ending": 1, "outer_planes_before_relaxing": "Sn, Pt₂ at 1.2 Å, Sn at 2.4 Å", "on_the_relaxed_bare_face": "each element's outermost atom lies at a depth of 0.0 Å for Sn and 1.2 Å for Pt", "note": "The lattice lengths are the unstrained crystal's, and the bare levels the strained film's.", "bare_work_function_eV": 4.49}, "fit": "3 cells of PtSn(10-10) on 2 of AgAlO₂(10-10), with [0001] along [1-210], in 70.1 Å² and 176 atoms; the film is strained by +5.0% and −1.3% in the plane and −1.4% along its normal", "values": {"electron_barrier_eV": 0.49, "hole_barrier_eV": 2.39, "work_of_separation_J_per_m2": 0.96, "shortest_distance_across_A": 2.12, "interface_dipole_eV": 0.34}, "standard_errors": {}, "definitions": {"electron_barrier_eV": "The substrate's conduction edge less the Fermi level.", "hole_barrier_eV": "The Fermi level less the substrate's valence edge.", "work_of_separation_J_per_m2": "The energy to part the interface into two relaxed slabs, with the film still strained.", "shortest_distance_across_A": "The shortest distance between an atom of the substrate and one of the film.", "interface_dipole_eV": "How far joining raises the film's levels against the substrate's, from where a common vacuum level puts them."}, "search": ["the learned potential PET-MAD, with D3's dispersion, relaxed 32 placings, and has a work of separation of 1.04 J/m² for this one", "AgAlO₂ ends, before relaxing and in one cell of its face, in AgO₂, Al₂ at 0.8 Å, AgO₂ at 1.7 Å, AgO₂ at 2.5 Å", "PtSn ends, before relaxing and in one cell of its face, in Sn, Pt₂ at 1.2 Å, Sn at 2.4 Å"], "other_endings": [], "bonding": "shortest distance across 2.12 Å (Sn–O, the film's atom first); contacts within 1.17 times their covalent radii and 0.7 Å of both atoms' shortest: Sn–O 2.9 per nm² at 2.12 Å, Sn–Ag 1.4 per nm² at 2.78 Å, Pt–Ag 5.7 per nm² at 2.91–3.10 Å", "structure": {"cell_A": [[5.738, 0.0, 0.0], [0.0, 12.224, 0.0], [0.0, 0.0, 48.0]], "symbols": "Ag O O Al Al Ag O O Ag O O Al Al Ag O O Ag O O Al Al Ag O O Ag O O Al Al Ag O O Ag O O Al Al Ag O O Ag O O Al Al Ag O O Ag O O Al Al Ag O O Ag O O Al Al Ag O O Ag O O Al Al Ag O O Ag O O Al Al Ag O O Ag O O Al Al Ag O O Ag O O Al Al Ag O O Ag O O Al Al Ag O O Ag O O Al Al Ag O O Ag O O Al Al Ag O O Ag O O Al Al Ag O O Sn Pt Pt Sn Sn Pt Pt Sn Sn Pt Pt Sn Sn Pt Pt Sn Sn Pt Pt Sn Sn Pt Pt Sn Sn Pt Pt Sn Sn Pt Pt Sn Sn Pt Pt Sn Sn Pt Pt Sn Sn Pt Pt Sn Sn Pt Pt Sn", "substrate_atoms": 128, "positions_from_the_learned_potential_A": [[0.0, 3.05, 7.19], [5.74, 0.95, 7.37], [5.74, 5.16, 7.37], [1.43, 0.21, 8.21], [1.43, 5.9, 8.21], [2.87, 9.17, 8.91], [2.87, 11.29, 8.91], [2.87, 7.04, 8.91], [1.43, 3.05, 9.79], [1.43, 0.96, 9.9], [1.43, 5.15, 9.9], [5.74, 12.2, 10.66], [5.74, 6.13, 10.66], [1.44, 9.17, 11.45], [1.43, 11.25, 11.48], [1.43, 7.08, 11.48], [0.0, 3.06, 12.3], [0.0, 0.94, 12.32], [5.74, 5.17, 12.32], [1.43, 0.0, 13.14], [1.43, 6.11, 13.14], [2.87, 9.17, 13.97], [2.87, 11.27, 13.97], [2.87, 7.07, 13.97], [1.43, 3.06, 14.8], [1.43, 0.95, 14.8], [1.43, 5.16, 14.8], [0.0, 0.0, 15.63], [0.0, 6.11, 15.63], [1.43, 9.17, 16.45], [1.43, 11.27, 16.45], [1.43, 7.07, 16.45], [0.0, 3.06, 17.28], [0.0, 0.95, 17.28], [0.0, 5.16, 17.28], [1.43, 0.0, 18.11], [1.43, 6.11, 18.11], [2.87, 9.17, 18.94], [2.87, 11.27, 18.94], [2.87, 7.07, 18.94], [1.43, 3.06, 19.77], [1.43, 0.95, 19.77], [1.43, 5.16, 19.77], [0.0, 0.0, 20.59], [0.0, 6.11, 20.59], [1.44, 9.17, 21.43], [1.43, 11.28, 21.43], [1.43, 7.06, 21.43], [5.74, 3.06, 22.3], [0.0, 0.96, 22.27], [0.0, 5.15, 22.28], [1.44, 0.02, 23.05], [1.44, 6.1, 23.05], [2.86, 9.17, 23.97], [2.87, 11.26, 23.88], [2.87, 7.08, 23.88], [1.44, 3.06, 24.86], [1.44, 0.96, 24.8], [1.44, 5.15, 24.8], [0.04, 12.1, 25.51], [0.04, 6.23, 25.51], [1.44, 9.17, 26.79], [1.44, 11.34, 26.39], [1.44, 7.0, 26.39], [2.87, 3.05, 7.19], [2.87, 0.95, 7.37], [2.87, 5.16, 7.37], [4.3, 0.21, 8.21], [4.3, 5.9, 8.21], [0.0, 9.17, 8.91], [5.74, 11.29, 8.91], [5.74, 7.04, 8.91], [4.3, 3.05, 9.79], [4.3, 0.96, 9.9], [4.3, 5.15, 9.9], [2.87, 12.2, 10.66], [2.87, 6.13, 10.66], [4.3, 9.17, 11.45], [4.3, 11.25, 11.48], [4.3, 7.08, 11.48], [2.87, 3.06, 12.3], [2.87, 0.94, 12.32], [2.87, 5.17, 12.32], [4.3, 0.0, 13.14], [4.3, 6.11, 13.14], [5.74, 9.17, 13.97], [5.74, 11.27, 13.97], [5.74, 7.07, 13.97], [4.3, 3.06, 14.8], [4.3, 0.95, 14.8], [4.3, 5.16, 14.8], [2.87, 0.0, 15.63], [2.87, 6.11, 15.63], [4.3, 9.17, 16.45], [4.3, 11.27, 16.45], [4.3, 7.07, 16.45], [2.87, 3.06, 17.28], [2.87, 0.95, 17.28], [2.87, 5.16, 17.28], [4.3, 0.0, 18.11], [4.3, 6.11, 18.11], [5.74, 9.17, 18.94], [5.74, 11.27, 18.94], [5.74, 7.07, 18.94], [4.3, 3.06, 19.77], [4.3, 0.95, 19.77], [4.3, 5.16, 19.77], [2.87, 0.0, 20.59], [2.87, 6.11, 20.59], [4.31, 9.17, 21.43], [4.3, 11.28, 21.44], [4.3, 7.06, 21.43], [2.88, 3.06, 22.3], [2.87, 0.96, 22.27], [2.87, 5.15, 22.28], [4.3, 0.02, 23.06], [4.31, 6.09, 23.06], [0.02, 9.17, 23.96], [5.74, 11.26, 23.88], [0.0, 7.08, 23.88], [4.31, 3.06, 24.95], [4.31, 0.93, 24.8], [4.31, 5.18, 24.8], [2.84, 12.1, 25.51], [2.84, 6.23, 25.51], [4.31, 9.17, 26.49], [4.31, 11.41, 26.44], [4.3, 6.92, 26.44], [1.44, 5.09, 40.81], [5.73, 7.12, 39.77], [2.89, 7.13, 39.77], [4.31, 9.16, 38.67], [1.44, 7.13, 37.48], [0.0, 5.09, 36.33], [2.87, 5.09, 36.33], [4.31, 7.13, 35.18], [1.44, 5.1, 34.0], [0.01, 7.13, 32.83], [2.87, 7.13, 32.83], [4.31, 9.17, 31.7], [1.44, 7.12, 30.47], [0.03, 5.01, 29.42], [2.85, 5.01, 29.42], [4.31, 7.05, 28.57], [1.44, 9.17, 40.81], [5.73, 11.2, 39.77], [2.89, 11.2, 39.77], [4.31, 1.02, 38.67], [1.44, 11.21, 37.48], [0.0, 9.17, 36.33], [2.87, 9.17, 36.33], [4.31, 11.21, 35.18], [1.44, 9.17, 34.0], [0.01, 11.21, 32.83], [2.87, 11.21, 32.83], [4.31, 1.04, 31.71], [1.44, 11.22, 30.47], [0.02, 9.17, 29.34], [2.86, 9.17, 29.34], [4.31, 11.29, 28.57], [1.44, 1.02, 40.81], [5.73, 3.05, 39.77], [2.89, 3.05, 39.77], [4.31, 5.09, 38.67], [1.44, 3.06, 37.48], [0.0, 1.02, 36.33], [2.87, 1.02, 36.33], [4.31, 3.06, 35.18], [1.44, 1.02, 34.0], [0.01, 3.06, 32.86], [2.87, 3.06, 32.86], [4.31, 5.08, 31.71], [1.44, 3.06, 30.55], [0.03, 1.1, 29.42], [2.85, 1.1, 29.42], [4.31, 3.05, 28.16]], "relaxed_positions_A": [[0.0, 3.05, 7.19], [5.74, 0.95, 7.37], [5.74, 5.16, 7.37], [1.43, 0.21, 8.21], [1.43, 5.9, 8.21], [2.87, 9.17, 8.91], [2.87, 11.29, 8.91], [2.87, 7.04, 8.91], [1.43, 3.05, 9.79], [1.43, 0.96, 9.9], [1.43, 5.15, 9.9], [5.74, 12.2, 10.66], [5.74, 6.13, 10.66], [1.44, 9.17, 11.45], [1.43, 11.25, 11.48], [1.43, 7.08, 11.48], [0.0, 3.06, 12.3], [0.0, 0.94, 12.32], [5.74, 5.17, 12.32], [1.43, 0.0, 13.14], [1.43, 6.11, 13.14], [2.87, 9.17, 13.97], [2.87, 11.27, 13.97], [2.87, 7.07, 13.97], [1.43, 3.06, 14.8], [1.43, 0.95, 14.8], [1.43, 5.16, 14.8], [0.0, 0.0, 15.63], [0.0, 6.11, 15.63], [1.43, 9.17, 16.45], [1.43, 11.27, 16.45], [1.43, 7.07, 16.45], [0.0, 3.06, 17.28], [0.0, 0.95, 17.28], [0.0, 5.16, 17.28], [1.43, 0.0, 18.11], [1.43, 6.11, 18.11], [2.87, 9.17, 18.94], [2.87, 11.27, 18.94], [2.87, 7.07, 18.94], [1.43, 3.06, 19.77], [1.43, 0.95, 19.77], [1.43, 5.16, 19.77], [0.0, 0.0, 20.59], [0.0, 6.11, 20.59], [1.44, 9.17, 21.45], [1.43, 11.27, 21.42], [1.43, 7.06, 21.42], [5.73, 3.06, 22.35], [0.0, 0.96, 22.26], [0.0, 5.15, 22.26], [1.44, 0.01, 23.05], [1.44, 6.1, 23.05], [2.86, 9.17, 24.01], [2.87, 11.25, 23.87], [2.87, 7.08, 23.87], [1.44, 3.06, 24.88], [1.44, 0.97, 24.76], [1.44, 5.14, 24.76], [0.03, 12.12, 25.49], [0.03, 6.21, 25.49], [1.44, 9.17, 26.79], [1.44, 11.36, 26.35], [1.44, 6.98, 26.36], [2.87, 3.05, 7.19], [2.87, 0.95, 7.37], [2.87, 5.16, 7.37], [4.3, 0.21, 8.21], [4.3, 5.9, 8.21], [0.0, 9.17, 8.91], [5.74, 11.29, 8.91], [5.74, 7.04, 8.91], [4.3, 3.05, 9.79], [4.3, 0.96, 9.9], [4.3, 5.15, 9.9], [2.87, 12.2, 10.66], [2.87, 6.13, 10.66], [4.3, 9.17, 11.45], [4.3, 11.25, 11.48], [4.3, 7.08, 11.48], [2.87, 3.06, 12.3], [2.87, 0.94, 12.32], [2.87, 5.17, 12.32], [4.3, 0.0, 13.14], [4.3, 6.11, 13.14], [5.74, 9.17, 13.97], [5.74, 11.27, 13.97], [5.74, 7.07, 13.97], [4.3, 3.06, 14.8], [4.3, 0.95, 14.8], [4.3, 5.16, 14.8], [2.87, 0.0, 15.63], [2.87, 6.11, 15.63], [4.3, 9.17, 16.45], [4.3, 11.27, 16.45], [4.3, 7.07, 16.45], [2.87, 3.06, 17.28], [2.87, 0.95, 17.28], [2.87, 5.16, 17.28], [4.3, 0.0, 18.11], [4.3, 6.11, 18.11], [5.74, 9.17, 18.94], [5.74, 11.27, 18.94], [5.74, 7.07, 18.94], [4.3, 3.06, 19.77], [4.3, 0.95, 19.77], [4.3, 5.16, 19.77], [2.87, 0.0, 20.59], [2.87, 6.11, 20.59], [4.3, 9.17, 21.46], [4.3, 11.27, 21.43], [4.3, 7.06, 21.43], [2.88, 3.06, 22.35], [2.87, 0.96, 22.26], [2.87, 5.15, 22.26], [4.3, 0.02, 23.06], [4.3, 6.09, 23.07], [0.02, 9.17, 24.01], [5.74, 11.25, 23.87], [0.0, 7.08, 23.87], [4.3, 3.06, 25.35], [4.3, 0.92, 24.75], [4.3, 5.19, 24.75], [2.84, 12.12, 25.49], [2.84, 6.21, 25.49], [4.31, 9.17, 26.57], [4.31, 11.47, 26.46], [4.31, 6.86, 26.46], [1.44, 5.09, 40.79], [5.73, 7.12, 39.75], [2.89, 7.13, 39.75], [4.31, 9.16, 38.65], [1.44, 7.13, 37.47], [0.0, 5.09, 36.31], [2.88, 5.09, 36.31], [4.31, 7.13, 35.16], [1.44, 5.1, 33.99], [0.02, 7.14, 32.8], [2.87, 7.14, 32.8], [4.31, 9.17, 31.69], [1.44, 7.12, 30.41], [0.01, 5.01, 29.42], [2.87, 5.01, 29.42], [4.31, 7.03, 28.57], [1.44, 9.16, 40.79], [5.73, 11.2, 39.75], [2.89, 11.2, 39.75], [4.31, 1.01, 38.65], [1.44, 11.21, 37.47], [0.0, 9.17, 36.31], [2.88, 9.17, 36.31], [4.31, 11.21, 35.16], [1.44, 9.17, 33.99], [0.02, 11.2, 32.8], [2.87, 11.2, 32.8], [4.31, 1.04, 31.71], [1.44, 11.22, 30.41], [0.0, 9.17, 29.32], [2.88, 9.17, 29.32], [4.31, 11.3, 28.57], [1.44, 1.02, 40.79], [5.73, 3.05, 39.75], [2.89, 3.05, 39.75], [4.31, 5.09, 38.65], [1.44, 3.06, 37.47], [0.0, 1.02, 36.31], [2.88, 1.02, 36.31], [4.31, 3.06, 35.16], [1.44, 1.02, 33.99], [0.02, 3.06, 32.84], [2.86, 3.06, 32.84], [4.31, 5.08, 31.72], [1.44, 3.06, 30.51], [0.01, 1.11, 29.42], [2.87, 1.11, 29.41], [4.31, 3.06, 28.13]], "largest_force_eV_per_A": 0.063}, "run_times": ["structure search with the learned potential PET-MAD and D3 (176 atoms): 340 s on 16 vCPUs (Intel Xeon).", "r²SCAN+rVV10 potentials and edges of a bulk crystal in our DFT code (8 atoms): 3 s on 16 vCPUs (AMD EPYC).", "HSE06 band edges of a bulk crystal in our DFT code (8 atoms): 8 s on 16 vCPUs (AMD EPYC).", "r²SCAN+rVV10 relaxation of a slab in our DFT code, 3 runs (48 to 176 atoms): 119 to 767 s each on 16 vCPUs (AMD EPYC, Intel Xeon).", "r²SCAN+rVV10 single point of a slab in our DFT code (176 atoms): 289 s on 60 vCPUs (AMD EPYC).", "r²SCAN+rVV10 single point of a slab in our DFT code, 2 runs (48 to 128 atoms): 68 to 181 s each on 16 vCPUs (AMD EPYC)."]}